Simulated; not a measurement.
{"title": "N (adatom) + As (top layer) → N (top layer) + As (adatom), on GaAs(110)", "sort": "incorporation of an adatom", "process": "epitaxy on GaAs from the vapour, or its doping, pretreatment or contamination", "equation": "N (adatom) + As (top layer) → N (top layer) + As (adatom)", "surface": "GaAs(110): unreconstructed, and the face of cleavage rather than the usual one of growth. It is clean.", "series": [{"series": "incorporation of an adatom, as the dopant changes (its sublattice: anion sites; crystal: GaAs; face: (110); cover: none)", "what_changes": "the dopant", "here": "N"}, {"series": "incorporation of an adatom, as the crystal changes (dopant: N; its sublattice: anion sites; face: (110); cover: none)", "what_changes": "the crystal", "here": "GaAs"}], "method": {"slab": "The slab has 5 atomic layers, and was built at the bulk's r²SCAN+rVV10 lattice constants. Its lowest layer is held, as is the underside's ending of H. The top's reconstruction and cover were chosen, and weren't tested against others. For this record DFT relaxed all but the 24 held atoms of the slab's 73 (Ga₃₀As₃₀NH₁₂), in a periodic cell of 11.98 by 11.30 Å at 90° (1.35 nm²) that is 22.5 Å high.", "dft": "Plane-wave PAW DFT in our DFT code, with a cutoff of 510 eV (around which the plane waves fade out), a 2×2 mesh of k-points shifted from Γ by 0.5 and 0.5 of a step, Gaussian smearing of 0.02 eV and a dipole correction. Structures were converged on r²SCAN+rVV10's own forces, to 0.03 eV/Å unless a doubt says otherwise, by our optimiser, in which a learned potential only chooses the next point. Each energy is then a single point with a search for lower electronic states, magnetic ones included. The values in HSE06-D3(BJ), rev-vdW-DF2, RPBE and ωB97M-V are such single points on r²SCAN+rVV10's structures, and not those methods' own minima or saddles. RPBE has no dispersion term, so can put a state that dispersion binds, as it does a large adsorbed molecule, far too high.", "search": "Where a state's sites or forms were searched, that was done with the potential PET-MAD (PET-MAD-S 1.6, learned from r²SCAN without spin), with D3(BJ) added. DFT relaxed the lowest few, and its lowest is given, passing over any that were seen to have split or swapped atoms. A lower form may exist."}, "known_errors": ["This sort of energy hasn't been checked against measurements.", "On our structures, mostly of non-metals, VASP's single points repeated 133 of r²SCAN+rVV10's barriers to 0.008 eV on average (1% of their mean size), and 159 reaction energies to 0.012 eV (1%). A finer k-mesh moved such values by under 0.01 eV on average (under 1%), and by 0.17 eV at most.", "Energies are electronic ones, extrapolated to no smearing, with no zero-point, thermal or entropy terms and no spin–orbit coupling. They hold for this slab and coverage, and the slab's size wasn't varied for this case."], "doubts": ["Some of these results are doubtful; see the notes after them."], "values": [{"quantity": "incorporation energy", "definition": "The change in energy as an adatom of N and one As atom of the top layer swap roles, which is negative where that is favoured. Each adatom is in the lowest place that was found near the site, other than those in which it enters the lattice, which can be lower. No path between the two was calculated.", "eV": {"r²SCAN+rVV10": -0.77, "HSE06-D3(BJ)": -0.74, "rev-vdW-DF2": -0.77, "RPBE": -0.77, "ωB97M-V": -0.95}, "agreement": "The slab's 4 methods with dispersion agree on the sign, and span 0.21 eV, or 27% of r²SCAN+rVV10's value. RPBE, without dispersion, has the same sign as r²SCAN+rVV10."}], "states": {"about": "All of these are r²SCAN+rVV10's, unless a key names another method. An atom's number is its place in the cell, and a bonded neighbour is any atom within about 1.3 times the sum of the covalent radii, which at a saddle can be a mere contact. Atoms' moments are Hirshfeld's. A slab's gap and edges are those of the whole thin slab at its k-points, surface states and underside included, so they aren't the material's own. Those points omit Γ, so they can overstate even the slab's gap, and serve only to compare states. The dipole is the whole cell's, and is positive where its positive end is on top.", "each": [{"state": "N as an adatom", "formula": "Ga₃₀As₃₀NH₁₂", "forms_relaxed_by_dft": 2, "bonded_neighbours_Å": {"N73": "As2 1.80, Ga4 1.84", "As2": "N73 1.80, Ga5 2.42, Ga14 2.52, Ga4 3.03"}, "bader_charges_e": {"N73": -1.15, "As2": 0.21}, "moments_muB": {"cell": 1.0, "N73": 0.59, "As2": 0.14}, "gap_eV": {"r²SCAN+rVV10": 1.27, "HSE06-D3(BJ)": 1.79}, "band_edges_from_the_vacuum_eV": {"r²SCAN+rVV10": {"highest_filled": -5.57, "lowest_empty": -4.3}, "HSE06-D3(BJ)": {"highest_filled": -5.78, "lowest_empty": -3.99}}, "dipole_e_Å": -0.21, "positions_Å": "As2 4.30 1.13 15.62; Ga4 1.74 2.63 14.99; Ga5 6.26 2.33 14.85; Ga14 3.99 0.00 13.39; N73 3.29 2.58 15.98"}, {"state": "N in the top layer, and the As atom that it displaced as an adatom nearby", "formula": "Ga₃₀As₃₀NH₁₂", "forms_relaxed_by_dft": 8, "bonded_neighbours_Å": {"As73": "Ga6 2.39, As3 2.42", "N2": "Ga5 1.85, Ga4 1.86, Ga14 1.92"}, "bader_charges_e": {"As73": -0.2, "N2": -1.55}, "moments_muB": {"cell": 1.0, "As73": 0.71}, "gap_eV": {"r²SCAN+rVV10": 1.23, "HSE06-D3(BJ)": 1.68}, "band_edges_from_the_vacuum_eV": {"r²SCAN+rVV10": {"highest_filled": -5.37, "lowest_empty": -4.14}, "HSE06-D3(BJ)": {"highest_filled": -5.57, "lowest_empty": -3.89}}, "dipole_e_Å": -0.09, "positions_Å": "N2 3.84 1.35 14.62; As3 7.40 0.92 15.59; Ga4 14.16 2.20 14.63; Ga5 5.51 2.14 14.69; Ga6 10.37 2.65 15.17; Ga14 3.93 -0.03 13.30; As73 8.44 2.88 16.56"}]}, "notes_on_the_results": {"doubts": ["The slab is bonded otherwise in the state “N in the top layer, and the As atom that it displaced as an adatom nearby” than in “N as an adatom” (As3–Ga6 parted), so the energy between them includes that rebuilding."]}, "run_times": ["relaxations with the learned potential PET-MAD and D3(BJ), 2 runs (73 atoms): 77 to 217 s each on 8 vCPUs (AMD EPYC, Intel Xeon).", "r²SCAN+rVV10 relaxation in our DFT code, with the learned potential PET-MAD choosing the steps, 10 runs (73 atoms): 218 to 739 s each on 16 vCPUs (AMD EPYC, Intel Xeon).", "r²SCAN+rVV10 single point in our DFT code, with a search for lower electronic states, 10 runs (73 atoms): 161 to 460 s each on 16 vCPUs (AMD EPYC, Intel Xeon).", "rev-vdW-DF2 single point in our DFT code, with a search for lower electronic states, 2 runs (73 atoms): 122 to 272 s each on 16 vCPUs (AMD EPYC, Intel Xeon).", "RPBE single point in our DFT code, with a search for lower electronic states, 2 runs (73 atoms): 113 to 151 s each on 16 vCPUs (AMD EPYC, Intel Xeon).", "HSE06-D3(BJ) single point in our DFT code, with a search for lower electronic states (73 atoms): 425 s on 32 vCPUs (Intel Xeon).", "ωB97M-V single point in our DFT code, with a search for lower electronic states (73 atoms): 1,104 s on 32 vCPUs (AMD EPYC).", "HSE06-D3(BJ) single point in our DFT code, with a search for lower electronic states (73 atoms): 22 s on one H100.", "ωB97M-V single point in our DFT code, with a search for lower electronic states (73 atoms): 56 s on one H100."]}